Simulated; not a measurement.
{"formula": "Tl2UO2(PO4)2", "space_group": "P-1", "property": "magnetic ground state among collinear orders", "method": {"name": "r²SCAN", "program": "dft", "known_error": "On compounds of Ce, Yb and the actinides in our tests, it told rightly whether a magnet has a net moment or is an antiferromagnet in 29 of 41, and gave moments to 30 of 43 that have no magnetic order. Its competing phases and elements may have used any of our builds. Put on one zero, their energies agreed within 0.13 meV per atom in nine of ten, but about one magnetic run in fifty ended in another state."}, "notes": ["The values leave out spin–orbit coupling.", "Where empty 5f levels set the gap, that in r²SCAN can be far narrower than a hybrid functional's, and we haven't tested it against measurement."], "caution": "Some of these results are doubtful; see the notes after them.", "structure": {"cell": {"a": 6.591, "b": 6.716, "c": 10.716, "alpha": 80.56, "beta": 73.4, "gamma": 78.52}, "sites": [["Tl", "2i", 0.215, 0.2913, 0.025], ["Tl", "2i", 0.2473, 0.9584, 0.6901], ["U", "2i", 0.3691, 0.6036, 0.349], ["P", "2i", 0.1134, 0.4736, 0.7062], ["P", "2i", 0.2943, 0.7802, 0.0258], ["O", "2i", -0.018, 0.6624, 0.7677], ["O", "2i", 0.0209, 0.6508, 0.3372], ["O", "2i", 0.1546, 0.6431, -0.0077], ["O", "2i", 0.147, 0.9747, 0.0751], ["O", "2i", 0.2518, 0.3362, 0.7933], ["O", "2i", 0.2907, 0.537, 0.5818], ["O", "2i", 0.3433, 0.8658, 0.371], ["O", "2i", 0.4009, 0.6503, 0.1298], ["O", "2i", 0.3841, 0.3382, 0.3442], ["O", "2i", 0.4823, 0.831, 0.9086]], "relaxed_in": "r²SCAN", "starting_structure": "a guess, made by putting other elements into another crystal's structure, and relaxing or resizing it with learned potentials"}, "values": {"magnetic_order": "none", "kind_of_order_is_decided_in_this_method": true, "net_moment_μB_per_formula_unit": 0.0}, "ground_state": {"method": "r²SCAN", "program": "dft", "energy_above_hull_meV_per_atom": 0}, "notes_on_the_results": {"notes": ["The crystal's relaxation moved far from the starting structure.", "No moments survive from a start with parallel spins."]}}